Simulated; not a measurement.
{"formula": "Mg2Ni2Ga", "space_group": "Immm", "property": "Bader charges", "method": {"name": "r²SCAN, with Bader's analysis of the density", "program": "our DFT code", "known_error": "In our tests on over 100 crystals, our DFT code's and VASP's mean charges of an element differed by 0.01 e in the median, and by about 0.3 e at most, in perchlorates, where our DFT code's match a calculation with all the electrons."}, "notes": ["A Bader charge is not an oxidation state: in a salt it's usually smaller, and in an alloy it also counts how the atoms share the space.", "Our own script averages the atoms' charges, and gives any maximum of the density on a bond between two like atoms of a non-metal or metalloid to those atoms.", "Electrons between the atoms, as in an electride, count as an atom's unless the density has a maximum there."], "values": {"mean_charges_e": {"Mg": 1.56, "Ni": -1.36, "Ga": -0.4}, "mean_basin_volumes_Å3": {"Mg": 6.2, "Ni": 21.7, "Ga": 19.5}}, "structure": {"cell": {"a": 3.844, "b": 5.081, "c": 7.724}, "sites": [["Mg", "4i", 0, 0, 0.3033], ["Ni", "4g", 0, 0.2646, 0], ["Ga", "2b", 0, 0.5, 0.5]], "relaxed_in": "r²SCAN", "starting_structure": "a guess, made by putting other elements into a known structure and scaling its cell"}, "ground_state": {"method": "r²SCAN", "program": "our DFT code", "energy_above_hull_meV_per_atom": 49, "magnetic_order": "none"}, "run_times": {"this_property": ["Our DFT code, r²SCAN single point with Bader charges (5 atoms, 1,200 k-points): 48 s on 4 vCPUs (Intel Xeon)."]}}